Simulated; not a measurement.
{"property": "segregation of a dopant, solute or vacancy to a planar fault", "host": "InAs", "host_structure": "zinc-blende", "fault": "intrinsic stacking fault on (1 1 1)", "guest": "Sn on a site of In, at a charge of +1", "series": ["Guests on sites of In at the intrinsic stacking fault on (1 1 1) in zinc-blende InAs"], "definition": "A segregation energy is that of the cell with the guest at a site, less that with it at the reference, 13.7 Å from the fault's middle. A negative one means that the fault binds the guest. The cell has a uniform background of opposite charge, and no free carriers. The record is for this charge alone, which needn't be the stable one. The fault is polar: in r²SCAN an electron's potential energy steps by +0.029 eV across it, as the height rises towards the cation face. So a positive guest lies 0.029 eV higher anywhere below the fault, until free carriers screen the step. Its energies are shifted to count from the crystal on the other side, with the repeated cell's own field taken out. Every method takes r²SCAN's step, so they agree more than they otherwise would. ", "method": "r²SCAN in VASP 6.6.1, with plane waves and PAW, in a fixed periodic cell of 192 sites, in which the faults lie 28 Å apart and the guest 15.0 Å from its images. The learned potential PET-MAD, which knows no charge, relaxed 20 starts, with the guest or its neighbours pushed off each site. r²SCAN relaxed every atom, from each ideal site, shaken and without symmetry. It took the PAW files As, In and Sn_d, and our own optimiser moved the atoms. Any Bader charges are critic2's, on VASP's grid, and any moments are within the PAW spheres. The plane waves had a cutoff of 350 eV, with Gaussian smearing of 0.01 eV, and energies are taken to zero width. The k-mesh was 2×2×1, shifted off Γ. Each final structure was run with and without spin, unless it had closed shells and a gap of over 0.4 eV, and the lower state kept. HSE06 and PBEsol repeated the main sites as single points on r²SCAN's structures, at 350 and 350 eV. The structures were scaled by 0.999 for PBEsol, which brings the pure host to that functional's own volume. HSE06 began from r²SCAN's spin, at the one k-point (¼, ¼, ¼) and with a coarser grid for the orbitals, and its energies add r²SCAN's change from those to its own mesh and grid. There is no spin–orbit coupling, and no vibration or temperature. Neighbours are listed out to 3.24 Å, or to 1.22 times the nearest one's distance if that is more. The clean fault's and the perfect crystal's values are from smaller cells, with their own meshes and cutoffs. VASP's warning BRMIX is harmless where it comes from starting a charged cell with neutral atoms' densities.", "known_errors": "No segregation energy has been checked against a measurement. Wider or longer cells moved ten guests' energies by 0.003 eV (3%) on average, and at most by 0.019. A search with about three times the starts, and harder shakes, changed one of 32 cases drawn at random by over 0.01 eV: an interstitial H, by 0.08. None of those guests had a lone pair. Any checks and tests that are quoted were made in another program, our DFT code, on like cells. On 33 cases in semiconductors, the two programs' segregation energies differed on average by 0.005 eV (2%) in r²SCAN and 0.004 (2%) in HSE06, and at most by 0.04 of 1.5 eV.", "segregation_energy_on_the_site_nearest_the_fault's_middle_eV": {"r2SCAN": 0.016, "HSE06": 0.015, "PBEsol": 0.015}, "agreement": "The methods agree on the sign. They span 0.001, or 7% of their mean size.", "lowest_site_near_the_fault": {"height_ang": 3.99, "segregation_energy_eV": {"r2SCAN": 0.002, "HSE06": -0.001, "PBEsol": 0.002}}, "sites": [{"height_ang": 0.44, "segregation_energy_eV": {"r2SCAN": 0.016, "HSE06": 0.015, "PBEsol": 0.015}, "r2SCAN": {"without_the_guest": {"stacking": "hexagonal", "neighbours_ang": "3 As at 2.656, 1 As at 2.662"}, "neighbours_ang": "3 As at 2.642, 1 As at 2.649", "move_off_the_site_ang": 0.0, "bader_charge_e": 0.8, "gap_on_a_mesh_that_misses_the_band_edges_eV": 1.22}}, {"height_ang": -3.11, "segregation_energy_eV": {"r2SCAN": 0.031, "HSE06": 0.032, "PBEsol": 0.03}, "r2SCAN": {"without_the_guest": {"stacking": "hexagonal", "neighbours_ang": "3 As at 2.656, 1 As at 2.663"}, "neighbours_ang": "3 As at 2.645, 1 As at 2.649", "move_off_the_site_ang": 0.0, "bader_charge_e": 0.8, "gap_on_a_mesh_that_misses_the_band_edges_eV": 1.18}}, {"height_ang": 3.99, "segregation_energy_eV": {"r2SCAN": 0.002, "HSE06": -0.001, "PBEsol": 0.002}, "r2SCAN": {"without_the_guest": {"stacking": "cubic", "neighbours_ang": "4 As at 2.654"}, "neighbours_ang": "4 As at 2.640", "move_off_the_site_ang": 0.0, "bader_charge_e": 0.8, "gap_on_a_mesh_that_misses_the_band_edges_eV": 1.21}}, {"height_ang": 11.07, "segregation_energy_eV": {"r2SCAN": 0.0}, "r2SCAN": {"without_the_guest": {"stacking": "cubic", "neighbours_ang": "4 As at 2.654"}, "neighbours_ang": "4 As at 2.643", "move_off_the_site_ang": 0.0, "bader_charge_e": 0.8, "gap_on_a_mesh_that_misses_the_band_edges_eV": 1.14}}, {"height_ang": -13.73, "role": "the reference", "stands_at_eV": 0.028, "r2SCAN": {"without_the_guest": {"stacking": "cubic", "neighbours_ang": "4 As at 2.654"}, "neighbours_ang": "4 As at 2.643", "move_off_the_site_ang": 0.01, "bader_charge_e": 0.8, "gap_on_a_mesh_that_misses_the_band_edges_eV": 1.13}}], "clean_fault_r2SCAN": {"energy_mJ_per_m2": 27.8, "expansion_along_the_normal_ang": 0.015, "volume_for_each_site_ang3": 28.82}, "perfect_crystal_r2SCAN": {"space_group": "F-43m (216)", "unstrained_cell_to_which_the_indices_refer": {"a_ang": 6.131, "b_ang": 6.131, "c_ang": 6.131, "alpha": 90.0, "beta": 90.0, "gamma": 90.0}, "bulk_modulus_at_fixed_shape_and_sites_GPa": 59, "unstrained_gap_on_its_own_denser_mesh_eV": 0.04}, "structures_r2SCAN": {"about": "The atoms are those nearest the guest, in Å from it, with z along the fault's normal.", "cell_ang": [[13.006, -7.509, 0.0], [0.0, 15.018, 0.0], [0.0, 0.0, 28.333]], "at_a_height_of_0.44_ang": ["Sn 0.000 0.000 0.000", "As -2.156 -1.244 -0.885", "As -0.001 2.489 -0.885", "As 2.156 -1.245 -0.885", "As -0.001 0.000 2.649", "In 4.348 0.030 0.020", "In 2.200 3.751 0.021", "In 2.147 -3.781 0.021", "In -4.349 0.030 0.021", "In -2.201 3.751 0.021", "In -2.149 -3.781 0.022", "In 2.196 -1.268 3.541", "In -2.197 -1.268 3.542", "In -0.001 2.537 3.541", "In -2.158 -1.245 -3.584", "In 0.000 2.491 -3.585", "In 2.157 -1.245 -3.585", "As 0.000 0.000 -4.469"], "at_the_reference": ["Sn 0.000 0.000 0.000", "As -0.001 0.000 2.642", "As 2.157 1.245 -0.885", "As 0.000 -2.490 -0.885", "As -2.157 1.245 -0.886", "In -2.199 -3.752 0.016", "In -4.349 -0.028 0.016", "In -2.150 3.781 0.016", "In 2.151 3.781 0.015", "In 4.350 -0.028 0.015", "In 2.198 -1.269 3.533", "In 2.199 -3.753 0.015", "In -2.198 -1.269 3.534", "In 0.000 2.539 3.533", "In 2.152 1.241 -3.577", "In 0.001 -2.484 -3.577", "In -2.150 1.242 -3.578"]}, "run_times": ["r²SCAN relaxation of the perfect crystal, in VASP (2 atoms): 139 s on 16 vCPUs (AMD EPYC).", "r²SCAN relaxation of a fault, with single points of it and of the perfect crystal, in VASP, 2 runs (16 to 28 atoms): 176 to 426 s each on 32 vCPUs (AMD EPYC).", "a search of a guest's sites and forms on the learned potential PET-MAD (192 atoms): 81 s on 16 vCPUs (AMD EPYC).", "r²SCAN runs of the wide cell without a guest, in VASP, 2 runs (192 atoms): 753 to 2,440 s each on 32 vCPUs (AMD EPYC).", "r²SCAN relaxation and single point of a guest at one site, in VASP, 5 runs (192 atoms): 1,047 to 2,049 s each on 32 vCPUs (AMD EPYC).", "HSE06 single points on r²SCAN's structures, in VASP, 4 runs (192 atoms): 3,283 to 3,906 s each on 32 vCPUs (AMD EPYC, Intel Xeon).", "PBEsol search for the perfect crystal's volume, in VASP (2 atoms): 15 s on 16 vCPUs (AMD EPYC).", "PBEsol single points on r²SCAN's structures, in VASP, 4 runs (192 atoms): 328 to 349 s each on 32 vCPUs (AMD EPYC, Intel Xeon)."]}